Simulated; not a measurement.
{"material": "R-3m PtCoO₂(11-20) on I4/mmm Ba₂PbO₄(001)", "family": "metals on semiconductors and insulators", "design": {"substrate": "Ba2PbO4", "film": "PtCoO2", "fit": 1}, "method": "One abrupt interface between two stoichiometric slabs in vacuum, at 0 K, with the film strained to the substrate. Indices are on the axes of each space group's standard setting. Each crystal was relaxed beforehand in r²SCAN+rVV10 in VASP. The learned potential PET-MAD ranked its faces and endings, and with D3 chose the arrangement, and but for magnetic metals and some other magnets set the film's thinning and inner displacements and each slab's far face, which DFT holds as they are. r²SCAN+rVV10 in our DFT code (PAW, 480 eV, dipole correction) relaxed up to 6 Å on each side of the interface, and the same atoms of each slab alone, for up to three pairs of endings. The values are those of the pair with the highest work of separation less the cost of its two cuts, which is the potential's less what the bare slabs gain in DFT. Band edges are those of the unstrained bulk crystals in HSE06, plus any spin–orbit shift from r²SCAN in VASP, lined up by the atoms' potentials in each slab's middle, and followed to the interface along any field there.", "check_against_measurements": {"summary": "The barriers were compared with published measurements on 249 pairs, whatever face was measured and with a pair's two barriers related by its measured gap, and were 0.45 eV off for electrons and 0.53 for holes (root mean square), with the largest misses on wide gaps. Their differences between two substrates under one metal beat predicting none, though for electrons only narrowly without the gaps of over 5 eV, but those between two metals on one substrate didn't: they were 0.44 eV off against 0.38, though 70% of those measured at 0.2 eV or more had the right sign. The works were compared with those of 62 pairs, mostly from liquid drops on ceramics or glass and then raised by 28% (the median by which the solid metals' calculated surface energies exceed their liquids' measured surface tensions), and were 0.76 J/m² too high on average, most of all on nitrides, SiC and diamond, and their differences were worse than predicting none (1.04 against 0.54 J/m²). The dipole is unchecked. Where two metals' barriers were calculated to differ by 0.65 eV or more, the measured difference was typically a third of that, so a ranking of metals is the calculation's, and may not hold in real contacts. The 25 electron barriers that were calculated at 0.6 eV or less, with 1.5 eV or more for holes, were 0.5 eV too low on average. About a fifth of the library was added after this comparison: most of its magnets, ordered alloys and semimetals, every crystal of over 24 atoms, and those with Pr, Nd or a noble gas. Eleven electron barriers with those metals, seven of them Cr's, were then 0.77 eV off, or 0.43 without Cr on BN, which was 2.2 eV too low. Three more were stopped unfinished.", "properties": {"electron barrier": {"bar": "missed, with an error in a change of substrate of 0.63 eV, against a bar of 0.40 and 1.31 for predicting no change", "least_change_taken_as_resolved": "0.65 eV"}, "hole barrier": {"bar": "missed, with an error in a change of substrate of 0.80 eV, against a bar of 0.40 and 1.71 for predicting no change", "least_change_taken_as_resolved": "0.8 eV"}}, "failed": {"a barrier's change between two metals on one substrate": "an error of 0.44 eV, against a bar of 0.40 and 0.38 for predicting no change", "work of separation": "an error in a change of 1.04 J/m², against a bar of 0.45 and 0.54 for predicting no change"}}, "known_limit": "Against measurements of liquid metals on crystals with a gap, this method's works of separation did worse than predicting no change. They are those of ideal, clean faces, and can be many times the measured ones, above all on diamond, SiC and nitrides. Our DFT code often warns that a k-mesh, which is shifted off Γ, lacks the crystal's symmetry. For 107 bulk crystals with that warning, the HSE06 gaps were within 0.1 eV of VASP's. Its effect on the slabs is untested.", "warnings": ["Nothing tests how far the two crystals would react in time, or whether this interface could be grown. Other faces, endings or oxygen contents can give very different values."], "caution": "Some of these results are doubtful; see the notes after them.", "substrate": {"formula": "Ba2PbO4", "space_group": "I4/mmm", "lattice_lengths_A": [4.31, 4.31, 13.245], "face": "(001)", "cells_in_the_ending": 1, "outer_planes_before_relaxing": "BaO, PbO₂ at 2.2 Å", "on_the_relaxed_bare_face": "each element's outermost atom lies at a depth of 0.0 Å for O, 0.2 Å for Ba and 2.1 Å for Pb", "hse06_gap_eV": 2.41, "r2scan_rvv10_gap_without_spin_orbit_coupling_eV": 1.74, "spin_orbit_coupling_included": true, "bare_ionisation_energy_eV": 4.85, "bare_electron_affinity_eV": 2.44}, "film": {"formula": "PtCoO2", "space_group": "R-3m", "lattice_lengths_A": [2.815, 2.815, 17.819], "face": "(11-20)", "cells_in_the_ending": 1, "outer_planes_before_relaxing": "PtCoO₂, PtCoO₂ at 1.4 Å, PtCoO₂ at 2.8 Å", "on_the_relaxed_bare_face": "each element's outermost atom lies at a depth of 0.0 Å for O, 0.1 Å for Co and 0.2 Å for Pt", "note": "The lattice lengths are the unstrained crystal's, and the bare levels the strained film's.", "bare_work_function_eV": 4.79}, "fit": "2 cells of PtCoO₂(11-20) on 3 of Ba₂PbO₄(001), with [1-10-1] along [1-10], in 55.7 Å² and 135 atoms; the film is strained by +0.9% and −4.7% in the plane and +1.4% along its normal", "values": {"electron_barrier_eV": 0.15, "hole_barrier_eV": 2.26, "work_of_separation_J_per_m2": 1.79, "shortest_distance_across_A": 1.8, "interface_dipole_eV": 2.19}, "standard_errors": {"electron_barrier_eV": 0.2, "hole_barrier_eV": 0.2, "interface_dipole_eV": 0.2}, "definitions": {"electron_barrier_eV": "The substrate's conduction edge less the Fermi level.", "hole_barrier_eV": "The Fermi level less the substrate's valence edge.", "work_of_separation_J_per_m2": "The energy to part the interface into two relaxed slabs, with the film still strained.", "shortest_distance_across_A": "The shortest distance between an atom of the substrate and one of the film.", "interface_dipole_eV": "How far joining raises the film's levels against the substrate's, from where a common vacuum level puts them.", "standard_errors": "Rough allowances for tied endings, a field in a slab, charge in r²SCAN's bands or a semimetal's gap on the k-mesh. They aren't statistical, and leave out the method's own error."}, "search": ["the learned potential PET-MAD, with D3's dispersion, relaxed 32 placings, and has a work of separation of 1.95 J/m² for this one", "Ba₂PbO₄ ends, before relaxing and in one cell of its face, in BaO, PbO₂ at 2.2 Å", "PtCoO₂ ends, before relaxing and in one cell of its face, in PtCoO₂, PtCoO₂ at 1.4 Å, PtCoO₂ at 2.8 Å"], "other_endings": [], "bonding": "shortest distance across 1.80 Å (Co–O, the film's atom first); contacts within 1.17 times their covalent radii and 0.7 Å of both atoms' shortest: Co–O 3.6 per nm² at 1.80 Å, Pt–O 1.8 per nm² at 2.12 Å, O–Ba 7.2 per nm² at 2.63–3.03 Å, Pt–Ba 7.2 per nm² at 3.31–3.69 Å", "structure": {"cell_A": [[4.31, 4.31, 0.0], [-8.621, 4.31, 0.0], [0.0, 0.0, 44.8]], "symbols": "O Ba Pb O O Ba O O Ba Pb O O Ba O O Ba Pb O O Ba O O Ba Pb O O Ba O O Ba Pb O O Ba O O Ba Pb O O Ba O O Ba Pb O O Ba O O Ba Pb O O Ba O O Ba Pb O O Ba O Co Pt O O Co Pt O O Co Pt O O Co Pt O O Co Pt O O Co Pt O O Co Pt O O Co Pt O O Co Pt O O Co Pt O O Co Pt O O Co Pt O O Co Pt O O Co Pt O O Co Pt O O Co Pt O O Co Pt O O Co Pt O O", "substrate_atoms": 63, "positions_from_the_learned_potential_A": [[-4.32, 4.31, 6.95], [-2.16, 6.46, 7.17], [-4.31, 4.31, 9.08], [-6.47, 4.31, 9.07], [-0.01, 6.47, 9.07], [-2.16, 6.46, 11.0], [-4.31, 4.32, 11.23], [-2.16, 6.47, 13.53], [-4.31, 4.31, 13.78], [-2.16, 6.47, 15.69], [-0.0, 6.47, 15.69], [-6.47, 4.31, 15.69], [-4.31, 4.31, 17.61], [-2.16, 6.47, 17.86], [-4.31, 4.31, 20.11], [-2.15, 6.46, 20.37], [-4.31, 4.31, 22.25], [-2.13, 4.29, 22.16], [-4.35, 6.49, 22.35], [-2.15, 6.47, 24.18], [-4.31, 4.31, 24.46], [-0.01, 0.0, 6.95], [-6.47, 6.46, 7.17], [-0.0, 0.0, 9.08], [2.15, 4.31, 9.07], [-4.32, 6.47, 9.07], [2.15, 2.15, 11.0], [-0.0, 0.01, 11.23], [2.16, 2.16, 13.53], [4.31, 4.31, 13.78], [2.16, 2.16, 15.69], [-4.31, 6.47, 15.69], [2.16, 4.31, 15.69], [0.0, 0.0, 17.61], [2.16, 2.16, 17.86], [4.09, 4.42, 20.22], [2.16, 2.18, 20.37], [-0.01, 0.03, 22.37], [-6.48, 4.32, 22.17], [0.02, 2.16, 22.7], [-6.35, 6.37, 24.41], [-8.0, 4.19, 24.69], [-0.01, 4.31, 6.95], [-2.16, 2.15, 7.17], [-0.0, 4.31, 9.08], [-2.16, 4.31, 9.07], [-0.01, 2.16, 9.07], [-2.16, 2.15, 11.0], [-0.0, 4.32, 11.23], [-2.16, 2.16, 13.53], [-0.0, 4.31, 13.78], [-2.16, 2.16, 15.69], [-0.0, 2.16, 15.69], [-2.16, 4.31, 15.69], [0.0, 4.31, 17.61], [-2.16, 2.16, 17.86], [0.24, 4.22, 20.21], [-2.16, 2.11, 20.37], [0.02, 4.28, 22.37], [2.16, 4.31, 22.87], [0.05, 6.44, 22.36], [-2.26, 2.25, 24.41], [-0.62, 4.43, 24.69], [-7.55, 4.31, 37.82], [2.15, 4.31, 37.68], [-0.48, 0.97, 37.85], [0.48, 3.35, 37.85], [0.0, 2.16, 36.5], [-5.39, 6.47, 36.45], [-1.56, 3.16, 36.44], [-7.06, 5.47, 36.45], [-7.54, 4.32, 35.02], [2.16, 4.32, 34.96], [-0.48, 1.03, 35.02], [0.48, 3.29, 35.02], [0.0, 2.16, 33.61], [-5.39, 6.47, 33.58], [-1.55, 3.18, 33.6], [-7.06, 5.45, 33.6], [-7.54, 4.32, 32.19], [2.16, 4.32, 32.19], [-0.48, 1.02, 32.19], [0.48, 3.3, 32.19], [0.0, 2.16, 30.77], [-5.38, 6.45, 30.78], [-1.55, 3.19, 30.76], [-7.06, 5.44, 30.76], [-7.55, 4.3, 29.33], [2.15, 4.32, 29.46], [-0.48, 1.02, 29.38], [0.48, 3.3, 29.38], [-0.0, 2.16, 27.92], [-5.4, 6.43, 27.92], [-1.53, 3.22, 27.88], [-7.09, 5.41, 27.88], [-7.7, 4.3, 26.45], [2.15, 4.31, 26.79], [-0.57, 1.06, 26.58], [0.56, 3.25, 26.57], [-1.08, 4.31, 37.82], [-4.31, 4.31, 37.68], [-2.64, 5.28, 37.85], [-5.99, 3.35, 37.85], [-2.16, 6.47, 36.5], [-3.23, 2.16, 36.45], [-3.71, 7.47, 36.44], [-0.6, 5.47, 36.45], [-1.08, 4.32, 35.02], [-4.31, 4.32, 34.96], [-2.63, 5.34, 35.02], [-5.99, 3.29, 35.02], [-2.15, 6.47, 33.61], [-3.23, 2.16, 33.58], [-3.71, 7.49, 33.6], [-0.6, 5.45, 33.6], [-1.08, 4.32, 32.19], [-4.31, 4.32, 32.19], [-2.63, 5.33, 32.19], [-5.99, 3.3, 32.19], [-2.15, 6.47, 30.75], [-3.24, 2.19, 30.78], [-3.71, 7.48, 30.77], [-0.6, 5.46, 30.77], [-1.07, 4.33, 29.33], [-4.31, 4.32, 29.31], [-2.63, 5.34, 29.32], [-5.99, 3.29, 29.31], [-2.16, 6.47, 27.84], [-3.22, 2.2, 27.91], [-3.73, 7.48, 27.9], [-0.58, 5.47, 27.89], [-0.92, 4.33, 26.45], [-4.31, 4.32, 26.59], [-2.58, 5.27, 26.49], [-6.04, 3.36, 26.48]], "relaxed_positions_A": [[-4.32, 4.31, 6.95], [-2.16, 6.46, 7.17], [-4.31, 4.31, 9.08], [-6.47, 4.31, 9.07], [-0.01, 6.47, 9.07], [-2.16, 6.46, 11.0], [-4.31, 4.32, 11.23], [-2.16, 6.47, 13.53], [-4.31, 4.31, 13.78], [-2.16, 6.47, 15.69], [0.0, 6.47, 15.69], [-6.47, 4.31, 15.69], [-4.31, 4.31, 17.61], [-2.16, 6.47, 17.86], [-4.31, 4.31, 20.09], [-2.15, 6.47, 20.39], [-4.31, 4.31, 22.25], [-2.14, 4.28, 22.14], [-4.35, 6.5, 22.35], [-2.15, 6.47, 24.18], [-4.31, 4.31, 24.48], [-0.01, 0.0, 6.95], [-6.47, 6.46, 7.17], [-0.0, 0.0, 9.08], [2.15, 4.31, 9.07], [-4.32, 6.47, 9.07], [2.15, 2.15, 11.0], [-0.0, 0.01, 11.23], [2.16, 2.16, 13.53], [4.31, 4.31, 13.78], [2.16, 2.16, 15.69], [-4.31, 6.47, 15.69], [2.16, 4.31, 15.69], [0.0, 0.0, 17.61], [2.16, 2.16, 17.86], [4.09, 4.4, 20.19], [2.16, 2.21, 20.39], [0.0, 0.03, 22.37], [-6.48, 4.34, 22.15], [0.0, 2.16, 22.63], [-6.34, 6.38, 24.37], [-7.96, 4.22, 24.68], [-0.01, 4.31, 6.95], [-2.16, 2.15, 7.17], [-0.0, 4.31, 9.08], [-2.16, 4.31, 9.07], [-0.01, 2.16, 9.07], [-2.16, 2.15, 11.0], [-0.0, 4.32, 11.23], [-2.16, 2.16, 13.53], [0.0, 4.31, 13.78], [-2.16, 2.16, 15.69], [0.0, 2.16, 15.69], [-2.16, 4.31, 15.69], [0.0, 4.31, 17.61], [-2.16, 2.16, 17.86], [0.23, 4.23, 20.19], [-2.15, 2.1, 20.39], [0.0, 4.29, 22.37], [2.16, 4.31, 22.78], [0.04, 6.44, 22.35], [-2.28, 2.25, 24.37], [-0.66, 4.4, 24.68], [-7.55, 4.31, 37.85], [2.15, 4.31, 37.71], [-0.48, 0.97, 37.88], [0.47, 3.34, 37.88], [-0.0, 2.16, 36.53], [-5.39, 6.47, 36.49], [-1.56, 3.15, 36.48], [-7.07, 5.47, 36.48], [-7.54, 4.31, 35.05], [2.15, 4.31, 35.0], [-0.48, 1.02, 35.05], [0.48, 3.29, 35.05], [0.0, 2.16, 33.64], [-5.39, 6.47, 33.61], [-1.55, 3.18, 33.63], [-7.07, 5.45, 33.64], [-7.54, 4.31, 32.22], [2.15, 4.32, 32.22], [-0.48, 1.02, 32.22], [0.48, 3.3, 32.22], [0.0, 2.16, 30.79], [-5.38, 6.45, 30.79], [-1.56, 3.19, 30.79], [-7.06, 5.44, 30.79], [-7.55, 4.3, 29.35], [2.16, 4.31, 29.47], [-0.48, 1.02, 29.4], [0.48, 3.3, 29.4], [0.0, 2.16, 27.92], [-5.39, 6.44, 27.93], [-1.53, 3.21, 27.91], [-7.09, 5.42, 27.9], [-7.69, 4.31, 26.46], [2.16, 4.31, 26.79], [-0.56, 1.07, 26.57], [0.56, 3.25, 26.57], [-1.08, 4.31, 37.85], [-4.31, 4.31, 37.71], [-2.64, 5.28, 37.88], [-5.99, 3.34, 37.88], [-2.16, 6.47, 36.53], [-3.23, 2.16, 36.49], [-3.71, 7.46, 36.48], [-0.6, 5.47, 36.48], [-1.08, 4.31, 35.05], [-4.31, 4.31, 35.0], [-2.63, 5.33, 35.05], [-5.99, 3.29, 35.05], [-2.15, 6.47, 33.64], [-3.23, 2.16, 33.61], [-3.71, 7.49, 33.63], [-0.6, 5.45, 33.64], [-1.08, 4.31, 32.22], [-4.31, 4.32, 32.22], [-2.63, 5.33, 32.22], [-5.99, 3.3, 32.22], [-2.15, 6.47, 30.78], [-3.24, 2.18, 30.79], [-3.71, 7.48, 30.79], [-0.6, 5.46, 30.79], [-1.07, 4.32, 29.35], [-4.31, 4.31, 29.34], [-2.63, 5.34, 29.34], [-5.99, 3.29, 29.34], [-2.15, 6.47, 27.86], [-3.23, 2.19, 27.93], [-3.72, 7.48, 27.93], [-0.59, 5.46, 27.93], [-0.93, 4.32, 26.46], [-4.31, 4.31, 26.6], [-2.59, 5.29, 26.49], [-6.03, 3.34, 26.49]], "largest_force_eV_per_A": 0.078}, "notes_on_the_results": {"warnings": ["The Fermi level has reached r²SCAN's own conduction band, whose carriers hold it back, so the barriers are less sure. The edges are read just behind the relaxed atoms."]}, "run_times": ["structure search with the learned potential PET-MAD and D3 (135 atoms): 331 s on 16 vCPUs (AMD EPYC).", "r²SCAN+rVV10 potentials and edges of a bulk crystal in our DFT code (7 atoms): 9 s on 16 vCPUs (Intel Xeon).", "HSE06 band edges of a bulk crystal in our DFT code (7 atoms): 12 s on 16 vCPUs (Intel Xeon).", "r²SCAN+rVV10 relaxation of a slab in our DFT code, 3 runs (63 to 135 atoms): 60 to 468 s each on 16 vCPUs (AMD EPYC).", "r²SCAN+rVV10 single point of a slab in our DFT code, 3 runs (63 to 135 atoms): 44 to 541 s each on 16 vCPUs (AMD EPYC)."]}